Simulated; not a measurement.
{"series": "The slip by 1/2[1 -1 1] on (1 1 0) in bcc Ta, by biaxial strain", "what_changes": "the biaxial strain", "about": "These values are gathered from the members' own records, and the series may have further members that aren't given here. A pair of members is compared in the methods that have both. The methods disagree on it if two put it in opposite orders, each by more than any stated margin, and it's otherwise too close to tell if one is within that margin. Signs are counted likewise. A percentage is null where the mean size is within the margin. Agreement between methods doesn't show that they're right.", "quantities": [{"quantity": "the highest energy on the straight path, in mJ/m²", "methods_and_checks": [{"for": ["−2% of biaxial strain", "+2% of biaxial strain"], "about": "r²SCAN relaxed a member in the DFT code, with plane waves and PAW, and any other functional is a single point on that structure, scaled to its own volume but for HSE06 and TASK. The strain lies in the fault's plane, and the crystal is free along the normal. The energy of slip hasn't been checked against measurements. The effect of strain or of carriers hasn't been checked against measurements."}, {"for": ["none"], "about": "r²SCAN relaxed a member in the DFT code, with plane waves and PAW, and any other functional is a single point on that structure, scaled to its own volume but for HSE06 and TASK. The energy of slip hasn't been checked against measurements."}], "members": [{"member": "−2% of biaxial strain", "r2SCAN": 742.0, "PBEsol": 744.0, "RPBE": 680.0, "LDA": 746.0}, {"member": "none", "r2SCAN": 765.0, "PBEsol": 763.0, "RPBE": 695.0, "LDA": 767.0}, {"member": "+2% of biaxial strain", "r2SCAN": 789.0, "PBEsol": 781.0, "RPBE": 710.0, "LDA": 788.0}], "agreement": {"margin": 5.0, "all methods": {"on_each_member's_sign": {"agree": 3, "disagree": 0}, "on_each_pair's_order": {"agree": 3, "disagree": 0}}, "PBEsol against r2SCAN": {"on_each_member's_sign": {"agree": 3, "disagree": 0}, "on_each_pair's_order": {"agree": 3, "disagree": 0}, "mean_difference": -2.67, "mean_absolute_difference_as_percent_of_the_mean_size": 0.5, "mean_absolute_difference_in_changes_between_members_as_percent_of_their_mean_size": 21.3}, "RPBE against r2SCAN": {"on_each_member's_sign": {"agree": 3, "disagree": 0}, "on_each_pair's_order": {"agree": 3, "disagree": 0}, "mean_difference": -70.3, "mean_absolute_difference_as_percent_of_the_mean_size": 9.2, "mean_absolute_difference_in_changes_between_members_as_percent_of_their_mean_size": 36.2}, "LDA against r2SCAN": {"on_each_member's_sign": {"agree": 3, "disagree": 0}, "on_each_pair's_order": {"agree": 3, "disagree": 0}, "mean_difference": 1.67, "mean_absolute_difference_as_percent_of_the_mean_size": 0.3, "mean_absolute_difference_in_changes_between_members_as_percent_of_their_mean_size": 10.6}}}]}